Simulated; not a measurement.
{"property": "nucleation of a metal on a surface: a small cluster, flat against heaped", "metal": "Zn", "atoms": 6, "substrate": "Ta(110)", "series": ["Zn clusters on Ta(110), by the number of atoms", "Clusters of 6 atoms on Ta(110), by the metal", "Clusters of 6 Zn atoms, by the substrate"], "slab": "The slab was cut from the bulk crystal, and its lowest 48 atoms are held. Its cell has 96 atoms.", "method": "Plane-wave PAW DFT, with a dipole correction, a 3×3 k-mesh and 0.15 eV of Gaussian smearing, from which the energies are extrapolated to none. r²SCAN+rVV10 (cutoff 450 eV) chose the structures. RPBE (420 eV) and PBEsol (420 eV) relaxed those again wherever they give a value, with no wider search. Each of these has its own lattice constant. In the DFT code each final energy had a search for lower electronic states with collinear spins, which doesn't try every magnetic order. There is no spin–orbit, zero-point or thermal term, and no vibrations were calculated. The free atom is in each method's lowest state, which needn't be the real atom's.", "search": "The learned potentials PET-MAD-S v1.6.0 and PET-OMat-S v1.0.0 (with D3) relaxed 200 random, grown and altered starts, and any that split or came within 4.3 Å of its periodic image was dropped. r²SCAN+rVV10 at 450 eV on a 2×2 k-mesh shifted off Γ began to relax 17 of their low structures, and went on with 9, of which 5 had the full settings. A potential also chose some of the relaxations' steps, but every structure here ends on DFT's own forces (at most 0.06 eV/Å, or 0.08 in the other relaxed methods).", "definitions": "A cluster is heaped if an atom sits on top of others, or stands over 1.2 Å above one and clearly further from the slab, so an upright one counts. Any other is called flat, and can be tilted, puckered or even three-dimensional. Either may be a saddle. One under which a bond of the slab has parted counts apart, as reacted. Reactions, alloying and defects weren't searched for. But for their difference, the energies are of the lower of flat and heaped, and a positive binding is a gain.", "known_errors": "This method missed our own marks against measurements. In r²SCAN+rVV10, dimers' binding on metals had a median error of 47% (0.09 eV; always guessing the measured median gives 34%), too strong in 6 of 14, with the right sign in 10 of 11 changes over 0.1 eV. Lone atoms' binding, nearly all on metals, had a median error of 26% (0.53 eV; always guessing the measured median gives 15%), too strong in 21 of 26, with the right sign in 48 of 62 changes over 0.1 eV. Whether the flat cluster of six is the lower gave the observed wetting in 50 of 59 pairs, and wrongly said 'wets' in 9 and 'does not wet' in 0, while guessing that metals alone are wetted gets 50. No nitride, silica or passivated face was among these. A search of twice the effort from another seed, on 25 random pairs of this sort, ended over 0.1 eV lower for 8 of 129 structures and as much higher for 1 (by at most 1.2 eV, or 11% of that one's binding against free atoms). It found 6 forms that the first hadn't, and missed 3. With a denser mesh (and a metal one layer thicker) or a wider sheet, the binding per atom of 12 clusters of four against free atoms moved by at most 0.09 eV (2%). Heaped less flat moved by at most 0.11 eV (10% of its mean size), but for one case whose new search missed the lowest heap, by 2.0 eV.", "energies_eV": {"binding per atom, against lone adatoms": {"r²SCAN+rVV10": 0.11, "RPBE": 0.0, "PBEsol": 0.13}, "binding of the last atom, against a lone adatom": {"r²SCAN+rVV10": 0.15, "RPBE": -0.03, "PBEsol": 0.2}, "energy per atom over the bulk metal": {"r²SCAN+rVV10": -0.39, "RPBE": -0.44, "PBEsol": -0.34}, "binding per atom, against free atoms": {"r²SCAN+rVV10": 2.08, "RPBE": 1.18, "PBEsol": 1.93}, "binding against two clusters, of 4 and 2 atoms": {"r²SCAN+rVV10": 0.2, "RPBE": -0.03, "PBEsol": 0.28}, "binding against two clusters, of 3 and 3 atoms": {"r²SCAN+rVV10": 0.2, "RPBE": -0.02, "PBEsol": 0.27}}, "agreement_on_the_sign": {"binding per atom, against lone adatoms": "too close to tell, as a value is within 0.04 eV of zero"}, "changes_of_form": ["In RPBE the heaped cluster became flat."], "structures_in_r²SCAN+rVV10": {"surface_cell_ang": [[11.41, -8.07], [7.61, 10.76]], "flat": {"shape": "planar", "raised_atoms": 0, "distances_between_neighbours_ang": [2.6, 2.6, 2.62, 2.62, 2.69, 2.69, 3.27, 3.27, 3.29], "each_atom's_nearest_in_the_slab_ang": ["Ta 2.69, Ta 2.73", "Ta 2.64, Ta 2.72, Ta 2.81", "Ta 2.64, Ta 2.68, Ta 2.91", "Ta 2.59, Ta 2.70", "Ta 2.64, Ta 2.68, Ta 2.91", "Ta 2.64, Ta 2.72, Ta 2.81"], "heights_over_the_clean_slab's_highest_atom_but_H_ang": [2.09, 2.07, 2.02, 2.03, 2.02, 2.07], "largest_move_of_a_slab_atom_but_H_ang": 0.19, "bader_charge_e": -1.56, "atoms'_Hirshfeld_moments_muB": [0.0, 0.0, 0.0, 0.0, 0.0, 0.0], "moment_of_the_cell_muB": 0.0, "work_function_eV": 4.47, "binding_within_the_cluster_lifted_off_and_frozen_eV": 1.28, "binding_of_that_frozen_cluster_to_the_slab_eV": 11.19, "distance_to_its_periodic_image_ang": 8.4, "atoms_from_its_middle_ang": ["Zn 0.30 0.42 0.04", "Zn -0.35 2.94 0.02", "Zn -2.32 0.33 -0.03", "Zn -1.60 -2.26 -0.02", "Zn 1.09 -2.08 -0.03", "Zn 2.89 0.65 0.02"], "nearest_slab_atoms_ang": ["Ta -0.68 -0.96 -2.06", "Ta -1.62 1.88 -2.04", "Ta 2.32 -0.90 -2.04", "Ta -3.59 -0.98 -2.00", "Ta 0.27 -3.71 -2.00", "Ta -2.62 -3.71 -2.06", "Ta 0.30 4.59 -2.04", "Ta 4.23 1.81 -2.04", "Ta 1.37 1.94 -1.96", "Ta -4.40 1.74 -1.96", "Ta 3.11 -3.57 -1.96", "Ta -2.52 4.52 -1.98", "Ta 5.10 -0.87 -1.98"]}, "heaped": {"shape": "three-dimensional", "raised_atoms": 1, "distances_between_neighbours_ang": [2.45, 2.45, 2.53, 2.65, 2.66, 2.67, 2.79, 2.86, 3.03], "each_atom's_nearest_in_the_slab_ang": ["Ta 2.67, Ta 2.67, Ta 2.79", "Ta 2.69, Ta 2.71, Ta 3.07", "Ta 2.64, Ta 2.80, Ta 2.85", "Ta 2.66, Ta 2.77, Ta 2.84", "Ta 2.73, Ta 2.74, Ta 2.81", "Ta 3.63"], "heights_over_the_clean_slab's_highest_atom_but_H_ang": [2.04, 2.11, 2.06, 2.1, 2.15, 3.64], "largest_move_of_a_slab_atom_but_H_ang": 0.18, "bader_charge_e": -1.32, "atoms'_Hirshfeld_moments_muB": [0.0, 0.0, 0.0, 0.0, 0.0, 0.0], "moment_of_the_cell_muB": 0.0, "work_function_eV": 4.57, "binding_within_the_cluster_lifted_off_and_frozen_eV": 1.49, "binding_of_that_frozen_cluster_to_the_slab_eV": 10.06, "distance_to_its_periodic_image_ang": 8.0, "atoms_from_its_middle_ang": ["Zn -3.59 0.74 -0.31", "Zn -0.96 1.04 -0.24", "Zn -0.29 -1.74 -0.29", "Zn 1.67 1.51 -0.25", "Zn 2.49 -1.41 -0.20", "Zn 0.69 -0.13 1.29"], "nearest_slab_atoms_ang": ["Ta -1.02 -3.16 -2.40", "Ta 2.94 2.43 -2.40", "Ta -4.88 -0.36 -2.37", "Ta -2.83 2.40 -2.26", "Ta -1.96 -0.47 -2.23", "Ta 0.07 2.43 -2.32", "Ta 1.85 -3.07 -2.27", "Ta 3.85 -0.30 -2.29", "Ta 1.01 -0.33 -2.33", "Ta -5.70 2.34 -2.27"]}}, "lone_adatom": {"binding_against_the_free_atom_eV": {"r²SCAN+rVV10": 1.97, "RPBE": 1.18, "PBEsol": 1.79}, "in_r²SCAN+rVV10": {"each_atom's_nearest_in_the_slab_ang": ["Ta 2.67, Ta 2.67, Ta 2.83"], "heights_over_the_clean_slab's_highest_atom_but_H_ang": [2.01], "largest_move_of_a_slab_atom_but_H_ang": 0.08, "bader_charge_e": -0.22, "atoms'_Hirshfeld_moments_muB": [0.0], "moment_of_the_cell_muB": 0.0, "work_function_eV": 4.81}}, "free_atom's_unpaired_electrons": {"r²SCAN+rVV10": 0.0, "RPBE": 0.0, "PBEsol": 0.0}, "bulk_metal_cohesive_energy_eV": {"r²SCAN+rVV10": 1.69, "RPBE": 0.74, "PBEsol": 1.58}, "clean_slab_in_r²SCAN+rVV10": {"work_function_eV": 4.99}, "other_runs": "Those of the lone adatom, the clean slab and the other references are in this pair's record of two atoms, and each smaller cluster's in its own.", "notes_on_the_results": {"doubts": ["With 6 Zn, a heaped structure that was about 0.7 eV lower on the rough settings didn't keep that form as it was relaxed further. So the heaped one that is left lies high, and the energies that would rest on it are left out."]}, "run_times": ["search for a cluster's structures on the learned potential PET-MAD-S v1.6.0 (102 atoms): 718 s on 8 vCPUs (AMD EPYC).", "search for a cluster's structures on the learned potential PET-OMat-S v1.0.0 (102 atoms): 265 s on 8 vCPUs (Intel Xeon).", "r²SCAN+rVV10 points of a first look at a cluster (first steps chosen on PET-MAD-S v1.6.0, corrected to them), in the DFT code, 8 runs (102 atoms): 424 to 891 s each on 8 vCPUs (AMD EPYC, AMD EPYC 9755, Intel Xeon).", "r²SCAN+rVV10 points of a first look at a cluster (first steps chosen on PET-OMat-S v1.0.0, corrected to them), in the DFT code, 9 runs (102 atoms): 399 to 1,286 s each on 8 vCPUs (AMD EPYC, AMD EPYC 9755, Intel Xeon).", "r²SCAN+rVV10 points that relax a cluster (first steps chosen on PET-OMat-S v1.0.0, corrected to them), in the DFT code, 2 runs (102 atoms): 476 to 1,486 s each on 8 vCPUs (AMD EPYC, AMD EPYC 9755).", "r²SCAN+rVV10 points that relax a cluster (first steps chosen on PET-MAD-S v1.6.0, corrected to them), in the DFT code, 2 runs (102 atoms): 500 to 6,129 s each on 8 vCPUs (AMD EPYC, Intel Xeon).", "r²SCAN+rVV10 points that relax a cluster, with the search for lower states (first steps chosen on PET-MAD-S v1.6.0, corrected to them), in the DFT code, 2 runs (102 atoms): 1,464 to 1,659 s each on 32 vCPUs (AMD EPYC 9755, Intel Xeon).", "r²SCAN+rVV10 points that relax a cluster, with the search for lower states (first steps chosen on PET-OMat-S v1.0.0, corrected to them), in the DFT code, 3 runs (102 atoms): 1,251 to 1,970 s each on 32 vCPUs (AMD EPYC, AMD EPYC 9755, Intel Xeon).", "RPBE points that relax a cluster, with the search for lower states (first steps chosen on PET-MAD-S v1.6.0, corrected to them), in the DFT code (102 atoms): 731 s on 32 vCPUs (Intel Xeon).", "PBEsol points that relax a cluster, with the search for lower states (first steps chosen on PET-MAD-S v1.6.0, corrected to them), in the DFT code (102 atoms): 411 s on 32 vCPUs (AMD EPYC).", "r²SCAN+rVV10 single points of a cluster lifted off its slab, with the search for lower states, in the DFT code, 2 runs (6 atoms): 118 to 142 s each on 8 vCPUs (Intel Xeon).", "RPBE points that relax a cluster, with the search for lower states (first steps chosen on PET-OMat-S v1.0.0, corrected to them), in the DFT code (102 atoms): 2,143 s on 32 vCPUs (Intel Xeon).", "PBEsol points that relax a cluster, with the search for lower states (first steps chosen on PET-OMat-S v1.0.0, corrected to them), in the DFT code (102 atoms): 355 s on 32 vCPUs (AMD EPYC)."]}